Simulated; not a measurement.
{"series": "Thermal ALD from Ru(EtCp)(dmpd) and O3", "what_changes": "the film or its face", "about": "These values are gathered from the members' own records, and the series may have further members that aren't given here. A pair of members is compared in the methods that have both. The methods disagree on it if two put it in opposite orders, each by more than any stated margin, and it's otherwise too close to tell if one is within that margin. Signs are counted likewise. A percentage is null where the mean size is within the margin. Agreement between methods doesn't show that they're right.", "quantities": [{"quantity": "the lowest temperature at which the film grows, limited or not, in K", "methods_and_checks": ["Our own mean-field simulations of thermal ALD on one face of the film, every 25 °C from 50 to 650 °C, with rate constants from plane-wave DFT: rev-vdW-DF2's structures and vibrations, and each functional's single points. Doses are 10 Pa of the precursor for 2 s and 100 Pa of each co-reactant for 10 s. optB88-vdW is close kin to rev-vdW-DF2, and RPBE has no dispersion, which can give a molecule a false barrier to landing. The model has only the film's own surface and buries free carbon only where a quantity says so, so it can miss the decomposition that ends a real window. It assumes that by-products never return, so that an uphill cycle can run, that a dose of Si or B limits itself, and that just one layer of a compound film can react in a cycle, and mixes freely. It also assumes that H and a co-reactant's own species don't crowd the precursor's, though in DFT's layers they do. Many windows rest on that, so a note gives rev-vdW-DF2's value with shared crowding where it differs. Each cycle has its own list of steps, whose choice can change a carbon-bearing precursor's growth hundreds of times, and decide whether there is any. A full layer can jam, since a step's products need their whole size in it, which can give a false lack of growth. Growth can be very sensitive to those sizes: making one residue 7% smaller cut one cycle's a hundredfold, and giving fragments that differ only in H their own sizes, in place of one, moved some onsets by over 200 K, in several functionals alike. Growth counts as the film's where it's near its composition, the precursor doesn't go on depositing with its residues, and no one foreign solid stays favoured, with over one atom a nm² of its foreign elements on the face, through all the doses (in unlimited growth, the precursor's) of the last cycle, or of most of the last ones where they swing. One usually is after some dose, so a real film may be impure. Growth doesn't count as self-limited where a longer dose of the precursor, or of a co-reactant with Al or Zn, was found to raise the deposit steeply, to several layers. All four functionals put every checked deposition from a halide, a carbonyl or RuO4 too far uphill, by about half of its enthalpy's mean size, so a lack of growth, or etching, may be false even where they agree. This model missed our pass mark against published processes (70% of each outcome right, and temperatures within 50 K, better than guessing their median and 75% in order). So did an earlier version, whose cases guided its changes. It ran at its own doses, on flat faces, and is fitted to no case, but wasn't built blind to any. Growth counted, self-limited or not, at any temperature that the paper tried, unless one foreign solid stayed favoured. The figures are rev-vdW-DF2's. Its new cases are too few for a pass. Of 6 processes that grew the metal, it grew it in 3, but all of those are just old cases with one more dose. In 6 that grew an oxide or a nitride, it grew no metal, but nothing else either. For 7 precursors, its temperatures of decomposition were a mean 219 K from the published ones (42% of the absolute temperature; +162 K with its sign), or 120 K (23%; +40 K) if their carbon can become graphite, against 85 K for guessing their median. Many of the published ones are only upper bounds, and one is disputed. On the old cases, which are no test of the changes, it grew the metal in 19 of the 24 that did (RPBE in 4, and rev-vdW-DF2 in 2 if every adsorbate crowds every other), and wrongly in 3 of the 11 that didn't. It was off by 78 K (16%; +58 K) in 18 lowest reported temperatures of growth, against 47 K for guessing, and by 267 K (50%; +255 K) in 8 of decomposition, or 126 K (24%; +37 K) with graphite, against 86 K. Temperatures outside 50 to 650 °C count as those ends, and without graphite 9 of the 15 precursors didn't decompose below 650 °C. Most of the processes that grew the metal burn the ligands of Ru, Rh or Ir, and none confirms the model's growth from a chloride, or of a silicide or an aluminide. The model also missed our pass mark on published processes for Co, Cu, Ni, Pt, W and four nitrides, with no silicide or aluminide among them. They were listed beforehand, but the model was then changed after runs on closely related cycles, and a few weren't calculated. In rev-vdW-DF2 it grew the metal in 13 of 15 that did (7 if every adsorbate crowds every other, and 4 in RPBE), though two of those were only a Cu precursor's own decomposition. The count stayed at 13 until more of nitrogen's steps were added, which made it 14, but that came after these results had been seen, so the gain is no test. It grew the metal in just 2 of 12 more that had been set aside as poorer tests. It grew a conducting nitride in 2 of 10 that did, and only from 450 °C. Of 28 that gave an oxide, another nitride or nothing, it wrongly grew the conductor in 11 (4 with that crowding), and nothing in 14. With O₂ or O₃ as the only co-reactant, all 12 processes of Co, Cu, Ni and W really gave oxides, but it gave the metal in 7. It was off by a mean 122 K (23% of the absolute temperature; +89 K with its sign) in 11 lowest reported temperatures of growth, most of all on the nitrides, against 79 K for guessing their median. In 11 temperatures of decomposition, many only bounds and none on Cu or Ni, it was off by 264 K (51%; +264 K), or 135 K (26%; +84 K) with graphite, against 66 K. Those figures count as 650 °C the 2 that didn't grow below that, and the 7 that didn't decompose (1 with graphite)."], "members": [{"member": "Ru(0001)", "note": "None up to 923 K in RPBE. With shared crowding, 848 K. The cycles already deposit from 523 K in rev-vdW-DF2 (solid RuO2), 548 K in r²SCAN+rVV10 (solid RuO2) and 523 K in optB88-vdW (solid RuO2), and only the favouring of that solid keeps this from counting. How much of it would form wasn't calculated. At 375 °C rev-vdW-DF2 favours solid C after Ru(EtCp)(dmpd), by 0.73 eV an atom; and RuO2 after O3, by 0.75 eV an atom. The model keeps such atoms on top, for another dose to remove, so a real film may be less pure, or that solid. The precursor's carbon has no sink in the model's main runs, so any that stays shuts the face, and limits the growth by assumption. A lack of deposition by the precursor alone, or a window's upper end, is therefore no sign that it's stable. In the other limit, if its carbon can also become graphite with no barrier, which may be too easy, the precursor alone first goes on depositing at 250 °C in rev-vdW-DF2. Only bare C atoms and chains become graphite, so any other fragments can jam the face, and delay that by over 100 K. Up to 400 °C the film is etched as RuO4 in only some functionals (350 to 400 °C in RPBE), so that may be their error.", "rev-vdW-DF2": 598.0, "r²SCAN+rVV10": 648.0, "optB88-vdW": 598.0}, {"member": "Ru(10-11)", "note": "None up to 923 K in RPBE. With shared crowding, none. At 300 °C rev-vdW-DF2 favours solid C after Ru(EtCp)(dmpd), by 0.43 eV an atom; and RuO2 after O3, by 0.71 eV an atom. The model keeps such atoms on top, for another dose to remove, so a real film may be less pure, or that solid. The precursor's carbon has no sink in the model's main runs, so any that stays shuts the face, and limits the growth by assumption. A lack of deposition by the precursor alone, or a window's upper end, is therefore no sign that it's stable. In the other limit, if its carbon can also become graphite with no barrier, which may be too easy, the precursor alone first goes on depositing at 300 °C in rev-vdW-DF2. Only bare C atoms and chains become graphite, so any other fragments can jam the face, and delay that by over 100 K. RuO3 leaves as fast as its vapour pressure in the model allows at 650 °C in r²SCAN+rVV10. That rate is an upper bound, and the pressure can be several powers of ten off, so any etching, onset or end of growth there is unsure. Up to 400 °C the film is etched as RuO4 in only some functionals (325 to 400 °C in RPBE), so that may be their error. Near or below the simulated amounts of O*, DFT's layers rebuild the face or react, so their saturation is unsure, and a real face may go on reacting.", "rev-vdW-DF2": 473.0, "r²SCAN+rVV10": 498.0, "optB88-vdW": 473.0}, {"member": "Ru(10-15)", "note": "With shared crowding, 673 K. At 300 °C rev-vdW-DF2 favours solid C after Ru(EtCp)(dmpd), by 0.08 eV an atom; and RuO2 after O3, by 0.68 eV an atom. The model keeps such atoms on top, for another dose to remove, so a real film may be less pure, or that solid. In the model all sites are alike, and each fragment and top has the best place that was found, so on this face every site can act as the step's edge, and the terraces have no paths of their own. As the precursor lands, a ligand already lets go of much of its hold on the metal, so its binding includes that, and its first barriers aren't those of the whole molecule. Whether a search finds such a form is partly chance, and can make similar precursors' binding differ by over 2 eV. The precursor's carbon has no sink in the model's main runs, so any that stays shuts the face, and limits the growth by assumption. A lack of deposition by the precursor alone, or a window's upper end, is therefore no sign that it's stable. In the other limit, if its carbon can also become graphite with no barrier, which may be too easy, the precursor alone first goes on depositing at 275 °C in rev-vdW-DF2. Only bare C atoms and chains become graphite, so any other fragments can jam the face, and delay that by over 100 K. RuO2 or RuO3 leaves as fast as its vapour pressure in the model allows at 550 to 650 °C in rev-vdW-DF2; 600 to 650 °C in r²SCAN+rVV10; 525 to 650 °C in optB88-vdW; 400 to 600 °C in RPBE. That rate is an upper bound, and the pressure can be several powers of ten off, so any etching, onset or end of growth there is unsure. Up to 400 °C the film is etched as RuO4 in only some functionals (250 to 400 °C in RPBE), so that may be their error. Near or below the simulated amounts of O*, DFT's layers rebuild the face or react, so their saturation is unsure, and a real face may go on reacting.", "rev-vdW-DF2": 448.0, "r²SCAN+rVV10": 473.0, "optB88-vdW": 473.0, "RPBE": 448.0}], "agreement": {"margin": 25.0, "all methods but RPBE": {"on_each_member's_sign": {"agree": 3, "disagree": 0}, "on_each_pair's_order": {"agree": 2, "disagree": 0, "too_close_to_tell": 1}}, "all methods": {"on_each_member's_sign": {"agree": 3, "disagree": 0}, "on_each_pair's_order": {"agree": 2, "disagree": 0, "too_close_to_tell": 1}}, "r²SCAN+rVV10 against rev-vdW-DF2": {"on_each_member's_sign": {"agree": 3, "disagree": 0}, "on_each_pair's_order": {"agree": 2, "disagree": 0, "too_close_to_tell": 1}, "mean_difference": 33.3, "mean_absolute_difference_as_percent_of_the_mean_size": 6.6, "mean_absolute_difference_in_changes_between_members_as_percent_of_their_mean_size": 16.7}, "optB88-vdW against rev-vdW-DF2": {"on_each_member's_sign": {"agree": 3, "disagree": 0}, "on_each_pair's_order": {"agree": 2, "disagree": 0, "too_close_to_tell": 1}, "mean_difference": 8.33, "mean_absolute_difference_as_percent_of_the_mean_size": 1.6, "mean_absolute_difference_in_changes_between_members_as_percent_of_their_mean_size": 16.7}}}, {"quantity": "the lowest temperature at which one dose of the precursor by itself leaves a C atom a nm² in broken ligands, in K", "methods_and_checks": ["Our own mean-field simulations of thermal ALD on one face of the film, every 25 °C from 50 to 650 °C, with rate constants from plane-wave DFT: rev-vdW-DF2's structures and vibrations, and each functional's single points. Doses are 10 Pa of the precursor for 2 s and 100 Pa of each co-reactant for 10 s. optB88-vdW is close kin to rev-vdW-DF2, and RPBE has no dispersion, which can give a molecule a false barrier to landing. The model has only the film's own surface and buries free carbon only where a quantity says so, so it can miss the decomposition that ends a real window. It assumes that by-products never return, so that an uphill cycle can run, that a dose of Si or B limits itself, and that just one layer of a compound film can react in a cycle, and mixes freely. It also assumes that H and a co-reactant's own species don't crowd the precursor's, though in DFT's layers they do. Many windows rest on that, so a note gives rev-vdW-DF2's value with shared crowding where it differs. Each cycle has its own list of steps, whose choice can change a carbon-bearing precursor's growth hundreds of times, and decide whether there is any. A full layer can jam, since a step's products need their whole size in it, which can give a false lack of growth. Growth can be very sensitive to those sizes: making one residue 7% smaller cut one cycle's a hundredfold, and giving fragments that differ only in H their own sizes, in place of one, moved some onsets by over 200 K, in several functionals alike. Growth counts as the film's where it's near its composition, the precursor doesn't go on depositing with its residues, and no one foreign solid stays favoured, with over one atom a nm² of its foreign elements on the face, through all the doses (in unlimited growth, the precursor's) of the last cycle, or of most of the last ones where they swing. One usually is after some dose, so a real film may be impure. Growth doesn't count as self-limited where a longer dose of the precursor, or of a co-reactant with Al or Zn, was found to raise the deposit steeply, to several layers. All four functionals put every checked deposition from a halide, a carbonyl or RuO4 too far uphill, by about half of its enthalpy's mean size, so a lack of growth, or etching, may be false even where they agree. This model missed our pass mark against published processes (70% of each outcome right, and temperatures within 50 K, better than guessing their median and 75% in order). So did an earlier version, whose cases guided its changes. It ran at its own doses, on flat faces, and is fitted to no case, but wasn't built blind to any. Growth counted, self-limited or not, at any temperature that the paper tried, unless one foreign solid stayed favoured. The figures are rev-vdW-DF2's. Its new cases are too few for a pass. Of 6 processes that grew the metal, it grew it in 3, but all of those are just old cases with one more dose. In 6 that grew an oxide or a nitride, it grew no metal, but nothing else either. For 7 precursors, its temperatures of decomposition were a mean 219 K from the published ones (42% of the absolute temperature; +162 K with its sign), or 120 K (23%; +40 K) if their carbon can become graphite, against 85 K for guessing their median. Many of the published ones are only upper bounds, and one is disputed. On the old cases, which are no test of the changes, it grew the metal in 19 of the 24 that did (RPBE in 4, and rev-vdW-DF2 in 2 if every adsorbate crowds every other), and wrongly in 3 of the 11 that didn't. It was off by 78 K (16%; +58 K) in 18 lowest reported temperatures of growth, against 47 K for guessing, and by 267 K (50%; +255 K) in 8 of decomposition, or 126 K (24%; +37 K) with graphite, against 86 K. Temperatures outside 50 to 650 °C count as those ends, and without graphite 9 of the 15 precursors didn't decompose below 650 °C. Most of the processes that grew the metal burn the ligands of Ru, Rh or Ir, and none confirms the model's growth from a chloride, or of a silicide or an aluminide. The model also missed our pass mark on published processes for Co, Cu, Ni, Pt, W and four nitrides, with no silicide or aluminide among them. They were listed beforehand, but the model was then changed after runs on closely related cycles, and a few weren't calculated. In rev-vdW-DF2 it grew the metal in 13 of 15 that did (7 if every adsorbate crowds every other, and 4 in RPBE), though two of those were only a Cu precursor's own decomposition. The count stayed at 13 until more of nitrogen's steps were added, which made it 14, but that came after these results had been seen, so the gain is no test. It grew the metal in just 2 of 12 more that had been set aside as poorer tests. It grew a conducting nitride in 2 of 10 that did, and only from 450 °C. Of 28 that gave an oxide, another nitride or nothing, it wrongly grew the conductor in 11 (4 with that crowding), and nothing in 14. With O₂ or O₃ as the only co-reactant, all 12 processes of Co, Cu, Ni and W really gave oxides, but it gave the metal in 7. It was off by a mean 122 K (23% of the absolute temperature; +89 K with its sign) in 11 lowest reported temperatures of growth, most of all on the nitrides, against 79 K for guessing their median. In 11 temperatures of decomposition, many only bounds and none on Cu or Ni, it was off by 264 K (51%; +264 K), or 135 K (26%; +84 K) with graphite, against 66 K. Those figures count as 650 °C the 2 that didn't grow below that, and the 7 that didn't decompose (1 with graphite)."], "members": [{"member": "Ru(0001)", "note": "None up to 923 K in RPBE. Perhaps lower in rev-vdW-DF2, r²SCAN+rVV10 and optB88-vdW. The precursor's carbon has no sink in the model's main runs, so any that stays shuts the face, and limits the growth by assumption. A lack of deposition by the precursor alone, or a window's upper end, is therefore no sign that it's stable. In the other limit, if its carbon can also become graphite with no barrier, which may be too easy, the precursor alone first goes on depositing at 250 °C in rev-vdW-DF2. Only bare C atoms and chains become graphite, so any other fragments can jam the face, and delay that by over 100 K.", "rev-vdW-DF2": 323.0, "r²SCAN+rVV10": 323.0, "optB88-vdW": 323.0}, {"member": "Ru(10-11)", "note": "None up to 923 K in RPBE. Perhaps lower in rev-vdW-DF2, r²SCAN+rVV10 and optB88-vdW. The precursor's carbon has no sink in the model's main runs, so any that stays shuts the face, and limits the growth by assumption. A lack of deposition by the precursor alone, or a window's upper end, is therefore no sign that it's stable. In the other limit, if its carbon can also become graphite with no barrier, which may be too easy, the precursor alone first goes on depositing at 300 °C in rev-vdW-DF2. Only bare C atoms and chains become graphite, so any other fragments can jam the face, and delay that by over 100 K.", "rev-vdW-DF2": 323.0, "r²SCAN+rVV10": 323.0, "optB88-vdW": 323.0}, {"member": "Ru(10-15)", "note": "Perhaps lower in rev-vdW-DF2, r²SCAN+rVV10, optB88-vdW and RPBE. In the model all sites are alike, and each fragment and top has the best place that was found, so on this face every site can act as the step's edge, and the terraces have no paths of their own. As the precursor lands, a ligand already lets go of much of its hold on the metal, so its binding includes that, and its first barriers aren't those of the whole molecule. Whether a search finds such a form is partly chance, and can make similar precursors' binding differ by over 2 eV. The precursor's carbon has no sink in the model's main runs, so any that stays shuts the face, and limits the growth by assumption. A lack of deposition by the precursor alone, or a window's upper end, is therefore no sign that it's stable. In the other limit, if its carbon can also become graphite with no barrier, which may be too easy, the precursor alone first goes on depositing at 275 °C in rev-vdW-DF2. Only bare C atoms and chains become graphite, so any other fragments can jam the face, and delay that by over 100 K.", "rev-vdW-DF2": 323.0, "r²SCAN+rVV10": 323.0, "optB88-vdW": 323.0, "RPBE": 323.0}], "agreement": {"margin": 25.0, "all methods but RPBE": {"on_each_member's_sign": {"agree": 3, "disagree": 0}, "on_each_pair's_order": {"agree": 0, "disagree": 0, "too_close_to_tell": 3}}, "all methods": {"on_each_member's_sign": {"agree": 3, "disagree": 0}, "on_each_pair's_order": {"agree": 0, "disagree": 0, "too_close_to_tell": 3}}, "r²SCAN+rVV10 against rev-vdW-DF2": {"on_each_member's_sign": {"agree": 3, "disagree": 0}, "on_each_pair's_order": {"agree": 0, "disagree": 0, "too_close_to_tell": 3}, "mean_difference": 0.0, "mean_absolute_difference_as_percent_of_the_mean_size": 0.0, "mean_absolute_difference_in_changes_between_members_as_percent_of_their_mean_size": null}, "optB88-vdW against rev-vdW-DF2": {"on_each_member's_sign": {"agree": 3, "disagree": 0}, "on_each_pair's_order": {"agree": 0, "disagree": 0, "too_close_to_tell": 3}, "mean_difference": 0.0, "mean_absolute_difference_as_percent_of_the_mean_size": 0.0, "mean_absolute_difference_in_changes_between_members_as_percent_of_their_mean_size": null}}}, {"quantity": "the lowest temperature at which the precursor by itself goes on depositing if its carbon can also become graphite with no barrier, in K", "methods_and_checks": ["Our own mean-field simulations of thermal ALD on one face of the film, every 25 °C from 50 to 650 °C, with rate constants from plane-wave DFT: rev-vdW-DF2's structures and vibrations, and each functional's single points. Doses are 10 Pa of the precursor for 2 s and 100 Pa of each co-reactant for 10 s. optB88-vdW is close kin to rev-vdW-DF2, and RPBE has no dispersion, which can give a molecule a false barrier to landing. The model has only the film's own surface and buries free carbon only where a quantity says so, so it can miss the decomposition that ends a real window. It assumes that by-products never return, so that an uphill cycle can run, that a dose of Si or B limits itself, and that just one layer of a compound film can react in a cycle, and mixes freely. It also assumes that H and a co-reactant's own species don't crowd the precursor's, though in DFT's layers they do. Many windows rest on that, so a note gives rev-vdW-DF2's value with shared crowding where it differs. Each cycle has its own list of steps, whose choice can change a carbon-bearing precursor's growth hundreds of times, and decide whether there is any. A full layer can jam, since a step's products need their whole size in it, which can give a false lack of growth. Growth can be very sensitive to those sizes: making one residue 7% smaller cut one cycle's a hundredfold, and giving fragments that differ only in H their own sizes, in place of one, moved some onsets by over 200 K, in several functionals alike. Growth counts as the film's where it's near its composition, the precursor doesn't go on depositing with its residues, and no one foreign solid stays favoured, with over one atom a nm² of its foreign elements on the face, through all the doses (in unlimited growth, the precursor's) of the last cycle, or of most of the last ones where they swing. One usually is after some dose, so a real film may be impure. Growth doesn't count as self-limited where a longer dose of the precursor, or of a co-reactant with Al or Zn, was found to raise the deposit steeply, to several layers. All four functionals put every checked deposition from a halide, a carbonyl or RuO4 too far uphill, by about half of its enthalpy's mean size, so a lack of growth, or etching, may be false even where they agree. This model missed our pass mark against published processes (70% of each outcome right, and temperatures within 50 K, better than guessing their median and 75% in order). So did an earlier version, whose cases guided its changes. It ran at its own doses, on flat faces, and is fitted to no case, but wasn't built blind to any. Growth counted, self-limited or not, at any temperature that the paper tried, unless one foreign solid stayed favoured. The figures are rev-vdW-DF2's. Its new cases are too few for a pass. Of 6 processes that grew the metal, it grew it in 3, but all of those are just old cases with one more dose. In 6 that grew an oxide or a nitride, it grew no metal, but nothing else either. For 7 precursors, its temperatures of decomposition were a mean 219 K from the published ones (42% of the absolute temperature; +162 K with its sign), or 120 K (23%; +40 K) if their carbon can become graphite, against 85 K for guessing their median. Many of the published ones are only upper bounds, and one is disputed. On the old cases, which are no test of the changes, it grew the metal in 19 of the 24 that did (RPBE in 4, and rev-vdW-DF2 in 2 if every adsorbate crowds every other), and wrongly in 3 of the 11 that didn't. It was off by 78 K (16%; +58 K) in 18 lowest reported temperatures of growth, against 47 K for guessing, and by 267 K (50%; +255 K) in 8 of decomposition, or 126 K (24%; +37 K) with graphite, against 86 K. Temperatures outside 50 to 650 °C count as those ends, and without graphite 9 of the 15 precursors didn't decompose below 650 °C. Most of the processes that grew the metal burn the ligands of Ru, Rh or Ir, and none confirms the model's growth from a chloride, or of a silicide or an aluminide. The model also missed our pass mark on published processes for Co, Cu, Ni, Pt, W and four nitrides, with no silicide or aluminide among them. They were listed beforehand, but the model was then changed after runs on closely related cycles, and a few weren't calculated. In rev-vdW-DF2 it grew the metal in 13 of 15 that did (7 if every adsorbate crowds every other, and 4 in RPBE), though two of those were only a Cu precursor's own decomposition. The count stayed at 13 until more of nitrogen's steps were added, which made it 14, but that came after these results had been seen, so the gain is no test. It grew the metal in just 2 of 12 more that had been set aside as poorer tests. It grew a conducting nitride in 2 of 10 that did, and only from 450 °C. Of 28 that gave an oxide, another nitride or nothing, it wrongly grew the conductor in 11 (4 with that crowding), and nothing in 14. With O₂ or O₃ as the only co-reactant, all 12 processes of Co, Cu, Ni and W really gave oxides, but it gave the metal in 7. It was off by a mean 122 K (23% of the absolute temperature; +89 K with its sign) in 11 lowest reported temperatures of growth, most of all on the nitrides, against 79 K for guessing their median. In 11 temperatures of decomposition, many only bounds and none on Cu or Ni, it was off by 264 K (51%; +264 K), or 135 K (26%; +84 K) with graphite, against 66 K. Those figures count as 650 °C the 2 that didn't grow below that, and the 7 that didn't decompose (1 with graphite)."], "members": [{"member": "Ru(0001)", "note": "No temperature can be given in RPBE. The precursor's carbon has no sink in the model's main runs, so any that stays shuts the face, and limits the growth by assumption. A lack of deposition by the precursor alone, or a window's upper end, is therefore no sign that it's stable. In the other limit, if its carbon can also become graphite with no barrier, which may be too easy, the precursor alone first goes on depositing at 250 °C in rev-vdW-DF2. Only bare C atoms and chains become graphite, so any other fragments can jam the face, and delay that by over 100 K.", "rev-vdW-DF2": 523.0, "r²SCAN+rVV10": 548.0, "optB88-vdW": 523.0}, {"member": "Ru(10-11)", "note": "No temperature can be given in RPBE. The precursor's carbon has no sink in the model's main runs, so any that stays shuts the face, and limits the growth by assumption. A lack of deposition by the precursor alone, or a window's upper end, is therefore no sign that it's stable. In the other limit, if its carbon can also become graphite with no barrier, which may be too easy, the precursor alone first goes on depositing at 300 °C in rev-vdW-DF2. Only bare C atoms and chains become graphite, so any other fragments can jam the face, and delay that by over 100 K.", "rev-vdW-DF2": 573.0, "r²SCAN+rVV10": 623.0, "optB88-vdW": 573.0}, {"member": "Ru(10-15)", "note": "In the model all sites are alike, and each fragment and top has the best place that was found, so on this face every site can act as the step's edge, and the terraces have no paths of their own. As the precursor lands, a ligand already lets go of much of its hold on the metal, so its binding includes that, and its first barriers aren't those of the whole molecule. Whether a search finds such a form is partly chance, and can make similar precursors' binding differ by over 2 eV. The precursor's carbon has no sink in the model's main runs, so any that stays shuts the face, and limits the growth by assumption. A lack of deposition by the precursor alone, or a window's upper end, is therefore no sign that it's stable. In the other limit, if its carbon can also become graphite with no barrier, which may be too easy, the precursor alone first goes on depositing at 275 °C in rev-vdW-DF2. Only bare C atoms and chains become graphite, so any other fragments can jam the face, and delay that by over 100 K.", "rev-vdW-DF2": 548.0, "r²SCAN+rVV10": 598.0, "optB88-vdW": 573.0, "RPBE": 548.0}], "agreement": {"margin": 25.0, "all methods but RPBE": {"on_each_member's_sign": {"agree": 3, "disagree": 0}, "on_each_pair's_order": {"agree": 1, "disagree": 0, "too_close_to_tell": 2}}, "all methods": {"on_each_member's_sign": {"agree": 3, "disagree": 0}, "on_each_pair's_order": {"agree": 1, "disagree": 0, "too_close_to_tell": 2}}, "r²SCAN+rVV10 against rev-vdW-DF2": {"on_each_member's_sign": {"agree": 3, "disagree": 0}, "on_each_pair's_order": {"agree": 1, "disagree": 0, "too_close_to_tell": 2}, "mean_difference": 41.7, "mean_absolute_difference_as_percent_of_the_mean_size": 7.6, "mean_absolute_difference_in_changes_between_members_as_percent_of_their_mean_size": 50.0}, "optB88-vdW against rev-vdW-DF2": {"on_each_member's_sign": {"agree": 3, "disagree": 0}, "on_each_pair's_order": {"agree": 1, "disagree": 0, "too_close_to_tell": 2}, "mean_difference": 8.33, "mean_absolute_difference_as_percent_of_the_mean_size": 1.5, "mean_absolute_difference_in_changes_between_members_as_percent_of_their_mean_size": 50.0}}}, {"quantity": "the width of the film's window of self-limited growth up to 400 °C, in K (25 for each temperature in it)", "methods_and_checks": ["Our own mean-field simulations of thermal ALD on one face of the film, every 25 °C from 50 to 650 °C, with rate constants from plane-wave DFT: rev-vdW-DF2's structures and vibrations, and each functional's single points. Doses are 10 Pa of the precursor for 2 s and 100 Pa of each co-reactant for 10 s. optB88-vdW is close kin to rev-vdW-DF2, and RPBE has no dispersion, which can give a molecule a false barrier to landing. The model has only the film's own surface and buries free carbon only where a quantity says so, so it can miss the decomposition that ends a real window. It assumes that by-products never return, so that an uphill cycle can run, that a dose of Si or B limits itself, and that just one layer of a compound film can react in a cycle, and mixes freely. It also assumes that H and a co-reactant's own species don't crowd the precursor's, though in DFT's layers they do. Many windows rest on that, so a note gives rev-vdW-DF2's value with shared crowding where it differs. Each cycle has its own list of steps, whose choice can change a carbon-bearing precursor's growth hundreds of times, and decide whether there is any. A full layer can jam, since a step's products need their whole size in it, which can give a false lack of growth. Growth can be very sensitive to those sizes: making one residue 7% smaller cut one cycle's a hundredfold, and giving fragments that differ only in H their own sizes, in place of one, moved some onsets by over 200 K, in several functionals alike. Growth counts as the film's where it's near its composition, the precursor doesn't go on depositing with its residues, and no one foreign solid stays favoured, with over one atom a nm² of its foreign elements on the face, through all the doses (in unlimited growth, the precursor's) of the last cycle, or of most of the last ones where they swing. One usually is after some dose, so a real film may be impure. Growth doesn't count as self-limited where a longer dose of the precursor, or of a co-reactant with Al or Zn, was found to raise the deposit steeply, to several layers. All four functionals put every checked deposition from a halide, a carbonyl or RuO4 too far uphill, by about half of its enthalpy's mean size, so a lack of growth, or etching, may be false even where they agree. This model missed our pass mark against published processes (70% of each outcome right, and temperatures within 50 K, better than guessing their median and 75% in order). So did an earlier version, whose cases guided its changes. It ran at its own doses, on flat faces, and is fitted to no case, but wasn't built blind to any. Growth counted, self-limited or not, at any temperature that the paper tried, unless one foreign solid stayed favoured. The figures are rev-vdW-DF2's. Its new cases are too few for a pass. Of 6 processes that grew the metal, it grew it in 3, but all of those are just old cases with one more dose. In 6 that grew an oxide or a nitride, it grew no metal, but nothing else either. For 7 precursors, its temperatures of decomposition were a mean 219 K from the published ones (42% of the absolute temperature; +162 K with its sign), or 120 K (23%; +40 K) if their carbon can become graphite, against 85 K for guessing their median. Many of the published ones are only upper bounds, and one is disputed. On the old cases, which are no test of the changes, it grew the metal in 19 of the 24 that did (RPBE in 4, and rev-vdW-DF2 in 2 if every adsorbate crowds every other), and wrongly in 3 of the 11 that didn't. It was off by 78 K (16%; +58 K) in 18 lowest reported temperatures of growth, against 47 K for guessing, and by 267 K (50%; +255 K) in 8 of decomposition, or 126 K (24%; +37 K) with graphite, against 86 K. Temperatures outside 50 to 650 °C count as those ends, and without graphite 9 of the 15 precursors didn't decompose below 650 °C. Most of the processes that grew the metal burn the ligands of Ru, Rh or Ir, and none confirms the model's growth from a chloride, or of a silicide or an aluminide. The model also missed our pass mark on published processes for Co, Cu, Ni, Pt, W and four nitrides, with no silicide or aluminide among them. They were listed beforehand, but the model was then changed after runs on closely related cycles, and a few weren't calculated. In rev-vdW-DF2 it grew the metal in 13 of 15 that did (7 if every adsorbate crowds every other, and 4 in RPBE), though two of those were only a Cu precursor's own decomposition. The count stayed at 13 until more of nitrogen's steps were added, which made it 14, but that came after these results had been seen, so the gain is no test. It grew the metal in just 2 of 12 more that had been set aside as poorer tests. It grew a conducting nitride in 2 of 10 that did, and only from 450 °C. Of 28 that gave an oxide, another nitride or nothing, it wrongly grew the conductor in 11 (4 with that crowding), and nothing in 14. With O₂ or O₃ as the only co-reactant, all 12 processes of Co, Cu, Ni and W really gave oxides, but it gave the metal in 7. It was off by a mean 122 K (23% of the absolute temperature; +89 K with its sign) in 11 lowest reported temperatures of growth, most of all on the nitrides, against 79 K for guessing their median. In 11 temperatures of decomposition, many only bounds and none on Cu or Ni, it was off by 264 K (51%; +264 K), or 135 K (26%; +84 K) with graphite, against 66 K. Those figures count as 650 °C the 2 that didn't grow below that, and the 7 that didn't decompose (1 with graphite)."], "members": [{"member": "Ru(0001)", "note": "With shared crowding, 0 K. The precursor's own deposition leaves 0 K of rev-vdW-DF2's window if its carbon can also become graphite with no barrier. At 375 °C rev-vdW-DF2 favours solid C after Ru(EtCp)(dmpd), by 0.73 eV an atom; and RuO2 after O3, by 0.75 eV an atom. The model keeps such atoms on top, for another dose to remove, so a real film may be less pure, or that solid. The precursor's carbon has no sink in the model's main runs, so any that stays shuts the face, and limits the growth by assumption. A lack of deposition by the precursor alone, or a window's upper end, is therefore no sign that it's stable. In the other limit, if its carbon can also become graphite with no barrier, which may be too easy, the precursor alone first goes on depositing at 250 °C in rev-vdW-DF2. Only bare C atoms and chains become graphite, so any other fragments can jam the face, and delay that by over 100 K. Up to 400 °C the film is etched as RuO4 in only some functionals (350 to 400 °C in RPBE), so that may be their error.", "rev-vdW-DF2": 100.0, "r²SCAN+rVV10": 50.0, "optB88-vdW": 100.0, "RPBE": 0.0}, {"member": "Ru(10-11)", "note": "With shared crowding, 0 K. The precursor's own deposition leaves 125 K of rev-vdW-DF2's window if its carbon can also become graphite with no barrier. At 300 °C rev-vdW-DF2 favours solid C after Ru(EtCp)(dmpd), by 0.43 eV an atom; and RuO2 after O3, by 0.71 eV an atom. The model keeps such atoms on top, for another dose to remove, so a real film may be less pure, or that solid. The precursor's carbon has no sink in the model's main runs, so any that stays shuts the face, and limits the growth by assumption. A lack of deposition by the precursor alone, or a window's upper end, is therefore no sign that it's stable. In the other limit, if its carbon can also become graphite with no barrier, which may be too easy, the precursor alone first goes on depositing at 300 °C in rev-vdW-DF2. Only bare C atoms and chains become graphite, so any other fragments can jam the face, and delay that by over 100 K. RuO3 leaves as fast as its vapour pressure in the model allows at 650 °C in r²SCAN+rVV10. That rate is an upper bound, and the pressure can be several powers of ten off, so any etching, onset or end of growth there is unsure. Up to 400 °C the film is etched as RuO4 in only some functionals (325 to 400 °C in RPBE), so that may be their error. Near or below the simulated amounts of O*, DFT's layers rebuild the face or react, so their saturation is unsure, and a real face may go on reacting.", "rev-vdW-DF2": 225.0, "r²SCAN+rVV10": 200.0, "optB88-vdW": 225.0, "RPBE": 0.0}, {"member": "Ru(10-15)", "note": "With shared crowding, 25 K. The precursor's own deposition leaves 125 K of rev-vdW-DF2's window if its carbon can also become graphite with no barrier. At 300 °C rev-vdW-DF2 favours solid C after Ru(EtCp)(dmpd), by 0.08 eV an atom; and RuO2 after O3, by 0.68 eV an atom. The model keeps such atoms on top, for another dose to remove, so a real film may be less pure, or that solid. In the model all sites are alike, and each fragment and top has the best place that was found, so on this face every site can act as the step's edge, and the terraces have no paths of their own. As the precursor lands, a ligand already lets go of much of its hold on the metal, so its binding includes that, and its first barriers aren't those of the whole molecule. Whether a search finds such a form is partly chance, and can make similar precursors' binding differ by over 2 eV. The precursor's carbon has no sink in the model's main runs, so any that stays shuts the face, and limits the growth by assumption. A lack of deposition by the precursor alone, or a window's upper end, is therefore no sign that it's stable. In the other limit, if its carbon can also become graphite with no barrier, which may be too easy, the precursor alone first goes on depositing at 275 °C in rev-vdW-DF2. Only bare C atoms and chains become graphite, so any other fragments can jam the face, and delay that by over 100 K. RuO2 or RuO3 leaves as fast as its vapour pressure in the model allows at 550 to 650 °C in rev-vdW-DF2; 600 to 650 °C in r²SCAN+rVV10; 525 to 650 °C in optB88-vdW; 400 to 600 °C in RPBE. That rate is an upper bound, and the pressure can be several powers of ten off, so any etching, onset or end of growth there is unsure. Up to 400 °C the film is etched as RuO4 in only some functionals (250 to 400 °C in RPBE), so that may be their error. Near or below the simulated amounts of O*, DFT's layers rebuild the face or react, so their saturation is unsure, and a real face may go on reacting.", "rev-vdW-DF2": 250.0, "r²SCAN+rVV10": 225.0, "optB88-vdW": 225.0, "RPBE": 75.0}], "agreement": {"margin": 25.0, "all methods but RPBE": {"on_each_member's_sign": {"agree": 3, "disagree": 0}, "on_each_pair's_order": {"agree": 2, "disagree": 0, "too_close_to_tell": 1}}, "all methods": {"on_each_member's_sign": {"agree": 1, "disagree": 0, "too_close_to_tell": 2}, "on_each_pair's_order": {"agree": 1, "disagree": 0, "too_close_to_tell": 2}}, "r²SCAN+rVV10 against rev-vdW-DF2": {"on_each_member's_sign": {"agree": 3, "disagree": 0}, "on_each_pair's_order": {"agree": 2, "disagree": 0, "too_close_to_tell": 1}, "mean_difference": -33.3, "mean_absolute_difference_as_percent_of_the_mean_size": 17.4, "mean_absolute_difference_in_changes_between_members_as_percent_of_their_mean_size": 16.7}, "optB88-vdW against rev-vdW-DF2": {"on_each_member's_sign": {"agree": 3, "disagree": 0}, "on_each_pair's_order": {"agree": 2, "disagree": 0, "too_close_to_tell": 1}, "mean_difference": -8.33, "mean_absolute_difference_as_percent_of_the_mean_size": 4.3, "mean_absolute_difference_in_changes_between_members_as_percent_of_their_mean_size": 16.7}, "RPBE against rev-vdW-DF2": {"on_each_member's_sign": {"agree": 1, "disagree": 0, "too_close_to_tell": 2}, "on_each_pair's_order": {"agree": 1, "disagree": 0, "too_close_to_tell": 2}, "mean_difference": -167.0, "mean_absolute_difference_as_percent_of_the_mean_size": 87.0, "mean_absolute_difference_in_changes_between_members_as_percent_of_their_mean_size": 83.3}}}]}